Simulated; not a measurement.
{"property": "segregation of a dopant, solute or vacancy to a planar fault", "host": "GaAs", "host_structure": "zinc-blende", "fault": "coherent twin boundary on (1 1 1)", "guest": "Mn on a site of Ga, at a charge of −1", "series": ["Guests on sites of Ga at the coherent twin boundary on (1 1 1) in zinc-blende GaAs"], "definition": "A segregation energy is that of the cell with the guest at a site, less that with it at the reference, 7.8 Å from the fault's middle. A negative one means that the fault binds the guest. The twin is a rotated one, which keeps the crystal's polarity. The cell has a uniform background of opposite charge, and no free carriers. The record is for this charge alone, which needn't be the stable one. The fault is polar: in r²SCAN an electron's potential energy steps by +0.001 eV across it, as the height rises towards the cation face. So a negative guest lies 0.001 eV higher anywhere above the fault, until free carriers screen the step. Its energies are shifted to count from the crystal on the other side, with the repeated cell's own field taken out. Every method takes r²SCAN's step, so they agree more than they otherwise would. ", "method": "r²SCAN in VASP 6.6.1, with plane waves and PAW, in a fixed periodic cell of 240 sites, in which the faults lie 16 Å apart and the guest 13.9 Å from its images. The learned potential PET-MAD, which knows no charge, relaxed 20 starts, with the guest or its neighbours pushed off each site. r²SCAN relaxed every atom, from each ideal site, shaken and without symmetry. It took the PAW files As, Ga and Mn_pv, and our own optimiser moved the atoms. Any Bader charges are critic2's, on VASP's grid, and any moments are within the PAW spheres. The plane waves had a cutoff of 350 eV, with Gaussian smearing of 0.01 eV, and energies are taken to zero width. The k-mesh was 2×2×1, shifted off Γ. Each final structure was run with and without spin, unless it had closed shells and a gap of over 0.4 eV, and the lower state kept. HSE06 and PBEsol repeated the main sites as single points on r²SCAN's structures, at 350 and 350 eV. The structures were scaled by 1.002 for PBEsol, which brings the pure host to that functional's own volume. HSE06 began from r²SCAN's spin, at the one k-point (¼, ¼, ¼) and with a coarser grid for the orbitals, and its energies add r²SCAN's change from those to its own mesh and grid. There is no spin–orbit coupling, and no vibration or temperature. Neighbours are listed out to 3.00 Å, or to 1.22 times the nearest one's distance if that is more. The clean fault's and the perfect crystal's values are from smaller cells, with their own meshes and cutoffs. VASP's warning BRMIX is harmless where it comes from starting a charged cell with neutral atoms' densities.", "known_errors": "No segregation energy has been checked against a measurement. Wider or longer cells moved ten guests' energies by 0.003 eV (3%) on average, and at most by 0.019. A search with about three times the starts, and harder shakes, changed one of 32 cases drawn at random by over 0.01 eV: an interstitial H, by 0.08. None of those guests had a lone pair. Any checks and tests that are quoted were made in another program, our DFT code, on like cells. On 33 cases in semiconductors, the two programs' segregation energies differed on average by 0.005 eV (2%) in r²SCAN and 0.004 (2%) in HSE06, and at most by 0.04 of 1.5 eV.", "segregation_energy_on_the_site_nearest_the_fault's_middle_eV": {"r2SCAN": -0.021, "HSE06": -0.022, "PBEsol": -0.015}, "agreement": "The methods agree on the sign. They span 0.007, or 36% of their mean size.", "sites": [{"height_ang": -1.23, "segregation_energy_eV": {"r2SCAN": -0.021, "HSE06": -0.022, "PBEsol": -0.015}, "r2SCAN": {"without_the_guest": {"stacking": "hexagonal", "neighbours_ang": "3 As at 2.458, 1 As at 2.469"}, "neighbours_ang": "2 As at 2.487, 2 As at 2.495", "move_off_the_site_ang": 0.01, "bader_charge_e": 0.9, "moment_muB": 4.22, "gap_on_a_mesh_that_misses_the_band_edges_eV": 1.43}}, {"height_ang": 2.05, "segregation_energy_eV": {"r2SCAN": 0.0, "HSE06": -0.005, "PBEsol": 0.006}, "r2SCAN": {"without_the_guest": {"stacking": "cubic", "neighbours_ang": "4 As at 2.455"}, "neighbours_ang": "3 As at 2.491, 1 As at 2.493", "move_off_the_site_ang": 0.02, "bader_charge_e": 0.9, "moment_muB": 4.22, "gap_on_a_mesh_that_misses_the_band_edges_eV": 1.41}}, {"height_ang": -4.51, "segregation_energy_eV": {"r2SCAN": -0.002}, "r2SCAN": {"without_the_guest": {"stacking": "cubic", "neighbours_ang": "4 As at 2.456"}, "neighbours_ang": "1 As at 2.481, 3 As at 2.487", "move_off_the_site_ang": 0.02, "bader_charge_e": 0.9, "moment_muB": 4.22, "gap_on_a_mesh_that_misses_the_band_edges_eV": 1.45}}, {"height_ang": 5.33, "segregation_energy_eV": {"r2SCAN": 0.003}, "r2SCAN": {"without_the_guest": {"stacking": "cubic", "neighbours_ang": "4 As at 2.456"}, "neighbours_ang": "3 As at 2.486, 1 As at 2.491", "move_off_the_site_ang": 0.01, "bader_charge_e": 0.9, "moment_muB": 4.22, "gap_on_a_mesh_that_misses_the_band_edges_eV": 1.44}}, {"height_ang": -7.79, "role": "the reference", "stands_at_eV": 0.0, "r2SCAN": {"without_the_guest": {"stacking": "cubic", "neighbours_ang": "4 As at 2.456"}, "neighbours_ang": "2 As at 2.483, 2 As at 2.490", "move_off_the_site_ang": 0.02, "bader_charge_e": 0.9, "moment_muB": 4.22, "gap_on_a_mesh_that_misses_the_band_edges_eV": 1.45}}], "clean_fault_r2SCAN": {"energy_mJ_per_m2": 24.1, "expansion_along_the_normal_ang": 0.014, "volume_for_each_site_ang3": 22.83}, "perfect_crystal_r2SCAN": {"space_group": "F-43m (216)", "unstrained_cell_to_which_the_indices_refer": {"a_ang": 5.672, "b_ang": 5.672, "c_ang": 5.672, "alpha": 90.0, "beta": 90.0, "gamma": 90.0}, "bulk_modulus_at_fixed_shape_and_sites_GPa": 74, "unstrained_gap_on_its_own_denser_mesh_eV": 0.98}, "structures_r2SCAN": {"about": "The atoms are those nearest the guest, in Å from it, with z along the fault's normal.", "cell_ang": [[12.032, -6.947, 0.0], [0.0, 13.893, 0.0], [0.0, 0.0, 32.775]], "at_a_height_of_-1.23_ang": ["Mn 0.000 0.000 0.000", "As -2.021 1.178 -0.844", "As 0.011 -2.340 -0.844", "As 2.033 1.172 -0.840", "As 0.012 0.006 2.497", "Ga -4.000 0.034 -0.030", "Ga -1.969 -3.483 -0.030", "Ga -2.018 3.465 -0.030", "Ga 1.992 -3.483 -0.030", "Ga 0.011 -2.286 3.298", "Ga -1.974 1.151 3.298", "Ga -2.016 1.175 -3.268", "Ga 2.041 3.461 -0.032", "Ga 0.013 -2.338 -3.268", "Ga 4.019 0.035 -0.031", "Ga 1.997 1.152 3.298", "Ga 2.040 1.174 -3.265"], "at_the_reference": ["Mn 0.000 0.000 0.000", "As 2.021 1.178 -0.829", "As -0.014 -2.343 -0.827", "As -0.012 0.005 2.489", "As -2.037 1.172 -0.824", "Ga 3.999 0.031 -0.017", "Ga 1.972 -1.141 3.289", "Ga 1.968 -3.483 -0.018", "Ga 2.014 1.176 -3.254", "Ga -0.015 -2.338 -3.253", "Ga 2.016 3.465 -0.017", "Ga -0.013 2.296 3.289", "Ga -1.997 -1.141 3.288", "Ga -1.996 -3.483 -0.018", "Ga -2.042 1.174 -3.250", "Ga -2.042 3.461 -0.018", "Ga -4.022 0.032 -0.018"]}, "run_times": ["r²SCAN relaxation of the perfect crystal, in VASP (2 atoms): 119 s on 16 vCPUs (AMD EPYC).", "r²SCAN relaxation of a fault, with single points of it and of the perfect crystal, in VASP, 2 runs (20 to 44 atoms): 1,407 to 1,869 s each on 32 vCPUs (AMD EPYC).", "a search of a guest's sites and forms on the learned potential PET-MAD (240 atoms): 156 s on 16 vCPUs (AMD EPYC).", "r²SCAN runs of the wide cell without a guest, in VASP, 2 runs (240 atoms): 919 to 3,618 s each on 32 vCPUs (AMD EPYC).", "r²SCAN relaxation and single point of a guest at one site, in VASP, 5 runs (240 atoms): 7,973 to 28,233 s each on 32 vCPUs (AMD EPYC, Intel Xeon).", "HSE06 single points on r²SCAN's structures, in VASP, 3 runs (240 atoms): 8,144 to 11,268 s each on 32 vCPUs (AMD EPYC).", "PBEsol search for the perfect crystal's volume, in VASP (2 atoms): 22 s on 16 vCPUs (Intel Xeon).", "PBEsol single points on r²SCAN's structures, in VASP, 3 runs (240 atoms): 1,817 to 3,778 s each on 32 vCPUs (AMD EPYC)."]}